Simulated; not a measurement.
{"reaction": "AlH(CH3)2 + SiH4 → Al(SiH3)(CH3)2 + H2", "what": "Silylation in the gas: the SiH3 of SiH4 takes the place of H on Al, and that leaves with its H.", "about": "One reaction of two uncharged molecules in the gas. The first is a precursor for atomic layer or chemical vapour deposition, a fragment of one or the product of its earlier exchanges, and the other a co-reactant, etchant, by-product or radical that it may meet. Such reactions run where doses overlap, and are only analogues of those on a surface. The reaction was listed by rule, so the same pair may react faster in another way, and its molecules may never have been made. Each is taken as a monomer, though some, such as BH3 and many of Al's, dimerise. Formulas show which atoms are joined, and no multiple bonds.", "method": {"program": "PySCF 2.15.1, in Gaussian basis sets with density fitting. Elements beyond Kr have scalar-relativistic core potentials, and lighter ones no relativity.", "search": "The learned potential OrbMol-v2 searched each molecule's shapes, conformers and spins. It sought the path from random guesses with the bonds half made, and by drawing the free molecules together, and followed each saddle down on both sides. Isomers of one complex are taken to interconvert freely.", "structures": "The lowest few forms of each molecule and the lowest path's saddles were relaxed in ωB97X-D3(BJ), in def2-TZVP with def2-SVP on C and H. So were that path's intermediates, and the reactants' complex and the deepest one where the potential binds them by over 34 kJ/mol, in one whole spin. That functional also gave the harmonic vibrations (by finite differences), the dipoles, the Mayer bond orders and the Hirshfeld charges, whose free atoms are spherical, spin-restricted Hartree–Fock ones.", "energies": "Single points on those structures in def2-TZVPD, with no counterpoise correction. ωB97M-V is the main method, and each molecule has the spin that is lowest in it. Open shells are unrestricted, and so is a singlet saddle, pair's complex or molecule with a partly filled d shell, where ωB97X-D3(BJ) finds that lower. Those states were tested for stability only in that functional, from which the others start. The d⁰ molecules of Cr, Ru and Os were tested too, unless a doubt says otherwise, but are taken as open shells only where all four functionals prefer that by 8 kJ/mol or more, since exact exchange favours it. Other singlet molecules are restricted and untested. r²SCAN has no exact exchange, and usually puts barriers too low. Spin–orbit coupling is left out, but for the levels of free O, OH and halogen atoms, which are from separate first-order PBE0 runs in our DFT code.", "CCSD(T)": "On restricted Hartree–Fock orbitals with a frozen core, in def2-TZVPP, plus MP2's change on going to def2-QZVPP. It isn't extrapolated to a complete basis. Transition metals' outer s and p shells, and the d shells of Ga to Br and In to I, are correlated in these valence bases with no counterpoise correction, which overbinds their saddles and complexes (by up to 26 kJ/mol, or 39%, in a few tests in MP2).", "thermal_terms": "Ideal gases at 1 bar, of rigid rotors with unscaled harmonic vibrations, each in one conformer. The entropy of modes under about 100 cm⁻¹ is damped by Grimme's formula. All the methods share these terms.", "rates": "Transition-state theory from the free reactants over each saddle, with Eckart's tunnelling. That is in series with their meeting, as hard spheres 5 Å across, and with the products' parting, by detailed balance with such a meeting (or for a single product, with its falling apart at kT/h). They're forward rates, in the limit of high pressure, with any complex in a steady state. An error of 10 kJ/mol changes one eightfold at 300 °C. The shared entropies' error can be tenfold too, and isn't in the spread."}, "known_errors": ["Against measurements on small molecules, ωB97M-V missed three of our five marks. Its reaction enthalpies are off by 7 kJ/mol on average (8%) in 27 cases with no transition metal, which passed, and by 20 (24%) in 14 with one, which missed. Its 16 rates of abstraction are off threefold on average, which passed. Its 12 other rates are off twentyfold, and their changes between like cases by 106%, which missed. The worst are its only two of transition metals: Ti(NMe2)4 with NH3 is ten million times too slow, for no known reason, and Fe(CO)4 with H2, which changes spin, 20,000 times too fast. Its 20 activation energies are off by 7 kJ/mol (42%), which missed. In that order CCSD(T), which lacks that Ti case, is off by 6%, 16%, elevenfold, eightfold and 21%. Four more cases have no calculated rate. Nearly all the rates are of silanes and germanes, and none is of Mo, W, Ru, Rh or Ir, nor of an exchange between centres, a silylation, an addition to an oxo or a transfer of O.", "In 47 random cases with a rate, most of them small, a separate search from other random starts gave one over ten times higher in 1 (2%), by 300,000 times, and over ten times lower in 2.", "DFT refines only the potential's lowest saddle for a stage, unless that fails. "], "molecules": {"AlH(CH3)2": {"spin": "singlet", "reacting_bonds": ["Al–H 1.59 Å, order 0.94"], "charges_e": ["Al +0.55"], "dipole_D": 0.75, "symmetry_number": 2}, "SiH4": {"spin": "singlet", "reacting_bonds": ["H–Si 1.48 Å, order 0.96"], "dipole_D": 0.0, "symmetry_number": 12}, "Al(SiH3)(CH3)2": {"spin": "singlet", "reacting_bonds": ["Al–Si 2.45 Å, order 0.90"], "charges_e": ["Al +0.51"], "dipole_D": 1.45, "symmetry_number": 2}, "H2": {"spin": "singlet", "reacting_bonds": ["H–H 0.76 Å, order 1.00"], "dipole_D": 0.0, "symmetry_number": 2}}, "reaction_enthalpy_at_298_K_kJ_mol": {"ωB97M-V": 17.1, "PW6B95-D3(BJ)": 7.5, "PBE0-D3(BJ)": 1.2, "r²SCAN-D4": 4.0, "CCSD(T)": 10.8, "range": "15.9 kJ/mol, 196% of their mean size", "signs": "too near zero to tell"}, "of_which_zero_point_kJ_mol": -8.8, "reaction_entropy_at_298_K_J_mol_K": -6.1, "ωB97M-V_reaction_free_energy_at_1_bar_kJ_mol": {"100 °C": 19.7, "200 °C": 20.4, "300 °C": 20.7, "400 °C": 20.9}, "paths": [{"whole_spin": "singlet", "tries": 128, "path": "The lowest found. A lower one may exist.", "stages": [{"saddle_between": "the reactants' complex and the products' complex, by descents on the potential, whose saddle is like this one", "imaginary_mode_cm-1": "1210i", "enthalpy_over_the_free_reactants_at_298_K_kJ_mol": {"ωB97M-V": 108.2, "PW6B95-D3(BJ)": 93.0, "PBE0-D3(BJ)": 76.7, "r²SCAN-D4": 74.2, "CCSD(T)": 110.9, "range": "36.7 kJ/mol, 40% of their mean size", "signs": "agree"}, "of_which_zero_point_kJ_mol": 4.0, "entropy_at_298_K_J_mol_K": -140.6, "parting": ["Al–H 1.73 Å, order 0.52", "H–Si 1.90 Å, order 0.33"], "forming": ["Al–Si 2.61 Å, order 0.52", "H–H 1.10 Å, order 0.33"], "other_bonds_between_the_two": ["Al–H 1.69 Å, order 0.30"], "charge_on_the_first_reactants_atoms_e": 0.02, "structure_Å": "Al 0.00 0.00 0.00; C -0.35 1.49 1.20; H -0.85 1.16 2.13; H -1.00 2.24 0.73; H 0.59 2.00 1.49; C -1.16 -1.28 -0.91; H -1.74 -1.88 -0.19; H -0.58 -1.97 -1.53; H -1.88 -0.76 -1.56; H 1.47 -0.78 0.46; Si 1.46 1.03 -1.90; H 2.51 2.02 -1.55; H 0.30 1.78 -2.46; H 1.98 0.14 -2.98; H 1.63 -0.15 -0.42"}]}], "rates": {"°C": [100, 200, 300, 400], "log10_rate_constant_cm3_per_molecule_and_s": {"ωB97M-V": [-28.4, -25.2, -23.0, -21.5], "PW6B95-D3(BJ)": [-26.3, -23.5, -21.7, -20.3], "PBE0-D3(BJ)": [-24.0, -21.7, -20.2, -19.0], "r²SCAN-D4": [-23.7, -21.5, -19.9, -18.8], "CCSD(T)": [-28.8, -25.5, -23.3, -21.7], "range": [5.1, 4.0, 3.4, 2.9]}, "ωB97M-V_log10_chance_per_collision": [-19.1, -15.9, -13.8, -12.3], "ωB97M-V_limited_at_300_°C_by": "a saddle", "ωB97M-V_tunnelling_factor_at_the_highest_saddle": [3.0, 1.9, 1.5, 1.4]}, "run_times": ["search over shapes, conformers and spins, with the learned potential OrbMol-v2, 4 runs (2 to 13 atoms): 12 to 30 s each on 4 vCPUs (AMD EPYC, Intel Xeon).", "ωB97X-D3(BJ) relaxations and vibrations, and single points in four functionals, in PySCF, 4 runs (2 to 13 atoms): 8 to 394 s each on 4 vCPUs (AMD EPYC).", "search for a reaction's path, with the learned potential OrbMol-v2, 2 runs (15 atoms): 307 to 391 s each on 16 vCPUs (AMD EPYC, Intel Xeon).", "ωB97X-D3(BJ) saddle search and vibrations, and single points in four functionals, in PySCF (15 atoms): 220 s on 8 vCPUs (AMD EPYC).", "CCSD(T) in a triple-zeta basis, and MP2 in that and a quadruple-zeta one, in PySCF, 2 runs (13 to 15 atoms): 442 to 664 s each on 8 vCPUs (AMD EPYC).", "CCSD(T) in a triple-zeta basis, and MP2 in that and a quadruple-zeta one, in PySCF, 3 runs (2 to 10 atoms): 4 to 158 s each on 4 vCPUs (AMD EPYC)."]}